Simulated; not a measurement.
{"formula": "Nb2BeB", "space_group": "Amm2", "property": "Bader charges", "method": {"name": "r²SCAN, with Bader's analysis of the density", "program": "our DFT code", "known_error": "In our tests on over 100 crystals, our DFT code's and VASP's mean charges of an element differed by 0.01 e in the median, and by about 0.3 e at most, in perchlorates, where our DFT code's match a calculation with all the electrons."}, "notes": ["Sites are numbered by element in the order of the structure's list, and are given only where an element's atoms differ by 0.05 e or more.", "A Bader charge is not an oxidation state: in a salt it's usually smaller, and in an alloy it also counts how the atoms share the space.", "Our own script averages the atoms' charges, and gives any maximum of the density on a bond between two like atoms of a non-metal or metalloid to those atoms.", "Electrons between the atoms, as in an electride, count as an atom's unless the density has a maximum there."], "values": {"mean_charges_e": {"Nb": 0.82, "Be": 0.6, "B": -2.24}, "charges_of_unlike_sites_e": {"Nb1": 0.94, "Nb2": 0.7}, "mean_basin_volumes_Å3": {"Nb": 14.7, "Be": 5.3, "B": 14.3}}, "structure": {"cell": {"a": 3.284, "b": 3.334, "c": 8.943}, "sites": [["Nb", "2a", 0, 0, 0], ["Nb", "2b", 0.5, 0, 0.2922], ["Be", "2a", 0, 0, 0.7064], ["B", "2b", 0.5, 0, 0.5796]], "relaxed_in": "r²SCAN", "starting_structure": "a guess, made by putting other elements into another crystal's structure, and relaxing or resizing it with learned potentials"}, "ground_state": {"method": "r²SCAN", "program": "our DFT code", "energy_above_hull_meV_per_atom": 0, "magnetic_order": "none"}, "run_times": {"this_property": ["Our DFT code, r²SCAN single point with Bader charges (4 atoms, 4,160 k-points): 38 s on 4 vCPUs (Intel Xeon)."]}}